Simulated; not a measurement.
{"property": "cleavage", "host": "SrTiO3", "host_structure": "cubic perovskite", "plane": "(1 1 1)", "series": ["The cleavage of cubic perovskite SrTiO3", "The cleavage of cubic perovskite crystals on (1 1 1)"], "definition": "The work of separation is the energy to part the crystal at a cut, per unit area, and so is the sum of the two new faces' energies. The rigid one moves the two sides apart with no atom relaxed, and the traction is its slope with the opening. The cut is the one with the lowest relaxed work that was found in the plane's own cell, and the lowest work also counts any wider cell that was searched. Griffith's toughness is the stress intensity at which a sharp mode-I crack on this plane releases the lowest work, by anisotropic elasticity in plane strain. It is given as a range over the directions of the crack's front. It leaves out lattice trapping and plastic flow, so a ductile metal's real toughness is far higher. The z axis is the plane's normal, so a slab's upper face is (1 1 1).", "method": "r²SCAN in VASP 6.6.1 (a patched build), on 35 atoms that are 15.8 Å thick, in a cell of 5.52 × 5.52 Å at 60°, with about 12.5 Å of vacuum once they're apart. The learned potential PET-MAD ranked 5 cuts of the plane's own cell, and searched the lowest for other forms, in 66 relaxations from shakes and bursts of heat. It searched 2 doubled cells likewise, for reconstructions and stepped cuts, in 2214 more. r²SCAN then relaxed the starts that are listed, and every value and structure here is DFT's. No atom was added or removed, and a reconstruction of a longer period would be missed. Forms in which N or O pairs as in a molecule were left out, where there was any other. Proposed forms in which a layer peels off were left out, since in a metastable crystal they begin another phase. So were clean faces on which the search's heat or hard shakes had put an atom on another element's site, or sunk one metal below another, which takes diffusion. The slab's middle, with 9 of its atoms, was held as in the crystal. The rest was relaxed on 9 k-points, and the energy is on 16 k-points, with Gaussian smearing of 0.07 eV and, where its faces differ, a dipole correction. A relaxation had that only if the slab has a gap and its two vacuum levels differ by over 1 eV. The closed cell has the same points in the plane, and its cut was opened by lengthening its third vector. All values are from plane waves to 600 eV and the PAW datasets Sr_sv_GW, Ti_sv_GW and O_GW_new. Stresses were corrected for the basis's Pulay stress. Moments, parallel on each face, were tried on the atoms that lose bonds, in the rigid cut and in any low slab with a gap under 0.6 eV. A magnetic state is given if it's over 4 meV lower, so where moments are just setting in, a traction can be too high by a few per cent of the peak. PBEsol and r²SCAN+rVV10 repeated the key energies, and the traction at r²SCAN's peak, as single points on its structures, strained to their own lattices, but for r²SCAN+rVV10, which is on r²SCAN's. HSE06 repeated the relaxed work on the unstrained structures and 9 k-points, with r²SCAN's change to the finer mesh added. The other functionals had the starting moments of r²SCAN's magnetic states, and tried no others. Bader's charges are from critic2. Neighbours are listed out to 2.38 Å, or to 1.22 times the nearest one's distance if that is more, and gaps are those on the k-mesh. There is no spin–orbit coupling, zero-point motion or temperature.", "known_errors": "On the cases calculated so far, the main method missed its check against published measurements, most of them taken from abstracts or at second hand: Griffith's toughness was off by 31% (0.18 MPa√m) at the median of 37 measured planes of brittle crystals, and too low in 25, and the order was right in 92% of the pairs whose measurements differ by over 30%. The plane of lowest toughness was one that is seen to cleave most readily in 36 of 47 crystals. In a sample of planes, a finer k-mesh or a thicker slab moved the work by under 1%, but by 3% where a face reconstructs deeply. Single points in a second code, our DFT code, on the same structures gave most works within 2%, and all within about 4%. With dispersion a slab still attracts its images: twice the vacuum raised such functionals' works by up to 0.013 J/m², which is 3% of a layered crystal's. A harder search of the wider cells was then added wherever a wider form competes, except in metallic elements, but such a plane may have a still lower one. The traction is that of the cut of the lowest rigid work, and on the learned potential another cut's peak is over 10% lower in 4% of planes.", "doubts": ["The cut's two faces differ, and charge or a field can pass between them through so thin a slab. The work may then depend on its thickness.", "Some of these results are doubtful; see the notes after them."], "rigid_work_of_separation_J_per_m2": {"r2SCAN": 5.47, "PBEsol": 5.15, "r2SCAN+rVV10": 5.92}, "relaxed_work_of_separation_J_per_m2": {"r2SCAN": 3.35, "PBEsol": 3.14, "r2SCAN+rVV10": 3.81, "HSE06": 3.01}, "relaxed_work_of_separation_in_a_wider_cell_J_per_m2": {"r2SCAN": 2.81, "PBEsol": 2.62, "r2SCAN+rVV10": 3.28, "HSE06": 2.46}, "agreement_on_the_lowest_work": "The methods span 0.82 J/m², or 29% of their mean size.", "peak_traction_GPa": {"r2SCAN": 35.2, "PBEsol": 33.8, "r2SCAN+rVV10": 36.7}, "agreement_on_the_traction": "The methods span 2.9 GPa, or 8% of their mean size.", "opening_at_the_peak_r2SCAN_ang": 0.6, "cut": {"bonds_broken_in_the_cell": "3 Ti–O of 1.95 Å, 8 Sr–O of 2.76 Å", "outermost_atoms": "1 O on the upper face and 1 Sr + 2 O on the lower", "shape": "it shares one atomic plane's atoms between the sides", "bonds_broken_per_nm2": 41.6, "rigid_work_per_broken_bond_r2SCAN_eV": 0.82}, "perfect_crystal_r2SCAN": {"space_group": "Pm-3m (221)", "conventional_cell_to_which_the_indices_refer": {"a_ang": 3.906}, "gap_eV": 2.25, "atoms": [{"element": "Sr", "neighbours_ang": "12 O at 2.762", "bader_charge_e": 1.62}, {"element": "O", "neighbours_ang": "2 Ti at 1.953", "bader_charge_e": -1.32}, {"element": "Ti", "neighbours_ang": "6 O at 1.953", "bader_charge_e": 2.32}]}, "rigid_opening_r2SCAN": {"columns": ["opening_ang", "energy_J_per_m2", "traction_GPa", "gap_eV"], "rows": ["0 | 0.0 | 0.02 | 2.32", "0.15 | 0.15 | 18.5 | 2.2", "0.3 | 0.519 | 29.3 | 1.93", "0.45 | 1.002 | 34.3 | 1.64", "0.6 | 1.529 | 35.2 | 1.38", "0.8 | 2.216 | 33.0 | 1.08", "1.05 | 2.983 | 27.9 | 0.79", "1.4 | 3.819 | 19.9 | 0.48", "1.9 | 4.578 | 11.0 | 0.2", "2.6 | 5.091 | 4.48 | 0.11", "3.6 | 5.347 | 1.26 | 0.12", "apart | 5.469 | – | 0.79"]}, "starts_on_the_coarser_mesh_r2SCAN": [{"start": "the rigid cut", "work_J_per_m2": 3.41}, {"start": "the potential's lowest", "work_J_per_m2": 3.35, "ended": "as the one given"}, {"start": "a shake of the best", "work_J_per_m2": 3.35}, {"start": "the potential's lowest", "cells": 2, "cut": "another, which is stepped", "work_J_per_m2": 2.81, "ended": "as the one given"}, {"start": "the potential's lowest", "cells": 2, "work_J_per_m2": 3.19}, {"start": "a shake of the best", "cells": 2, "cut": "another, which is stepped", "work_J_per_m2": 2.81}], "relaxed_slab_r2SCAN": {"slab_gap_eV": 2.48, "ionisation_energy_of_the_highest_filled_level_which_may_be_a_surface_state_eV": {"upper_face": 7.35, "lower_face": 5.22}, "outermost_atoms_of_the_upper_face": [{"element": "O", "depth_ang": 0.0, "moved_outwards_ang": -0.24, "moved_sideways_ang": 0.24, "neighbours_ang": "1 Ti at 1.686", "bader_charge_e": -1.08}, {"element": "Ti", "depth_ang": 1.11, "moved_outwards_ang": -0.23, "moved_sideways_ang": 0.08, "neighbours_ang": "1 O at 1.686, 2 O at 1.821, 1 O at 2.030", "bader_charge_e": 2.12}, {"element": "O", "depth_ang": 1.67, "moved_outwards_ang": 0.35, "moved_sideways_ang": 0.27, "neighbours_ang": "1 Ti at 1.867, 1 Ti at 2.030", "bader_charge_e": -1.28}, {"element": "Sr", "depth_ang": 1.97, "moved_outwards_ang": 0.04, "moved_sideways_ang": 0.08, "neighbours_ang": "2 O at 2.593, 3 O at 2.637, 2 O at 2.785, 2 O at 2.956, 1 O at 3.045, 1 Ti at 3.139", "bader_charge_e": 1.63}, {"element": "O", "depth_ang": 2.21, "moved_outwards_ang": -0.2, "moved_sideways_ang": 0.29, "neighbours_ang": "1 Ti at 1.821, 1 Ti at 1.984", "bader_charge_e": -1.27}], "outermost_atoms_of_the_lower_face": [{"element": "O", "depth_ang": 0.0, "moved_outwards_ang": 0.23, "moved_sideways_ang": 0.85, "neighbours_ang": "1 Ti at 1.767, 1 Sr at 2.302", "bader_charge_e": -1.25}, {"element": "Sr", "depth_ang": 0.24, "moved_outwards_ang": -0.01, "moved_sideways_ang": 0.39, "neighbours_ang": "1 O at 2.302, 1 O at 2.514, 1 O at 2.529, 1 O at 2.545", "bader_charge_e": 1.63}, {"element": "O", "depth_ang": 0.52, "moved_outwards_ang": -0.29, "moved_sideways_ang": 0.48, "neighbours_ang": "1 Ti at 1.797", "bader_charge_e": -1.28}, {"element": "Ti", "depth_ang": 1.32, "moved_outwards_ang": 0.04, "moved_sideways_ang": 0.44, "neighbours_ang": "1 O at 1.767, 1 O at 1.797, 1 O at 1.853, 1 O at 1.916, 1 O at 2.357", "bader_charge_e": 2.15}, {"element": "O", "depth_ang": 2.14, "moved_outwards_ang": 0.35, "moved_sideways_ang": 0.31, "neighbours_ang": "1 Ti at 1.916, 1 Ti at 2.059", "bader_charge_e": -1.36}], "structure": {"cell_ang": [[5.525, 0.0, 0.0], [2.762, 4.784, 0.0], [0.0, 0.0, 28.3]], "atoms_ang": ["Sr 2.391 1.459 6.263", "O -1.677 -1.194 6.542", "O 0.806 -0.192 6.020", "O 2.756 3.316 8.681", "Ti -0.372 -0.248 7.335", "Sr 5.325 3.149 8.579", "O 1.287 0.956 8.500", "O 4.019 1.060 8.157", "O 5.567 4.727 10.632", "Ti 2.623 1.558 9.586", "Sr 8.237 4.761 10.807", "O 4.199 2.317 10.777", "O 6.956 2.348 10.841", "O 8.287 6.379 13.016", "Ti 5.490 3.140 11.880", "Sr 11.049 6.379 13.016", "O 6.906 3.987 13.016", "O 9.668 3.987 13.016", "O 11.049 7.974 15.271", "Ti 8.287 4.784 14.144", "Sr 13.811 7.974 15.271", "O 9.668 5.582 15.271", "O 12.430 5.582 15.271", "O 13.812 9.452 17.355", "Ti 11.049 6.270 16.434", "Sr 16.574 9.498 17.413", "O 12.425 7.072 17.667", "O 15.197 7.072 17.665", "O 16.574 11.420 20.130", "Ti 13.812 7.886 18.743", "Sr 19.336 11.232 19.826", "O 15.185 9.045 19.584", "O 17.964 9.045 19.585", "O 19.336 12.986 21.797", "Ti 16.574 9.467 20.683"]}}, "slab_in_the_wider_cell_r2SCAN": {"cell": "5.52 × 9.57 Å", "sort": "a stepped cut, which shares the atoms otherwise between the sides", "slab_gap_eV": 2.45, "ionisation_energy_of_the_highest_filled_level_which_may_be_a_surface_state_eV": 6.19, "outermost_atoms_of_either_face": [{"element": "O", "depth_ang": 0.0, "neighbours_ang": "1 Ti at 1.716", "bader_charge_e": -1.16}, {"element": "Sr", "depth_ang": 0.27, "neighbours_ang": "1 O at 2.456, 1 O at 2.486, 1 O at 2.517, 1 O at 2.650, 1 O at 2.671", "bader_charge_e": 1.65}, {"element": "O", "depth_ang": 0.53, "neighbours_ang": "1 Ti at 1.807", "bader_charge_e": -1.29}, {"element": "O", "depth_ang": 0.65, "neighbours_ang": "1 Ti at 1.765", "bader_charge_e": -1.23}, {"element": "Ti", "depth_ang": 1.47, "neighbours_ang": "1 O at 1.765, 1 O at 1.807, 1 O at 1.829, 1 O at 2.045, 1 O at 2.271", "bader_charge_e": 2.17}], "structure": {"cell_ang": [[5.525, 0.0, 0.0], [0.0, 9.569, 0.0], [0.0, 0.0, 28.3]], "atoms_ang": ["Sr -2.928 1.735 6.185", "O -1.766 -0.465 6.567", "O -1.176 0.941 8.789", "O 0.128 1.601 6.446", "Sr -2.800 7.981 8.533", "O 2.727 4.173 5.920", "O 1.425 5.628 8.419", "O 0.057 8.019 8.498", "Ti -0.322 0.128 7.391", "Ti 2.782 4.739 7.539", "Sr -5.543 3.163 8.584", "O -3.900 0.664 8.431", "O -4.228 2.342 10.677", "O -2.773 3.139 8.427", "Sr -5.540 9.544 10.815", "O -1.284 5.539 8.352", "O -1.414 7.153 10.682", "O -2.751 9.571 10.808", "Ti -2.843 1.513 9.649", "Ti -0.008 6.459 9.507", "Sr -8.323 4.789 10.830", "O -7.004 2.497 10.838", "O -6.906 3.987 13.016", "O -5.492 4.780 10.714", "Sr -8.287 11.164 13.016", "O -4.156 7.180 10.760", "O -4.143 8.771 13.016", "O -5.525 11.164 13.016", "Ti -5.588 3.212 11.854", "Ti -2.783 7.955 11.893", "Sr -11.049 6.379 13.016", "O -9.668 3.987 13.016", "O -9.668 5.582 15.271", "O -8.287 6.379 13.016", "Sr -11.049 12.758 15.271", "O -6.906 8.771 13.016", "O -6.906 10.366 15.271", "O -8.287 12.758 15.271", "Ti -8.287 4.784 14.144", "Ti -5.525 9.569 14.144", "Sr -13.811 7.974 15.271", "O -12.430 5.582 15.271", "O -12.529 7.072 17.450", "O -11.049 7.974 15.271", "Sr -13.847 14.348 17.457", "O -9.668 10.366 15.271", "O -9.681 11.958 17.527", "O -11.017 14.358 17.574", "Ti -11.112 6.357 16.434", "Ti -8.307 11.182 16.394", "Sr -16.589 9.593 17.472", "O -15.277 7.227 17.611", "O -14.949 8.905 19.856", "O -13.800 9.566 17.480", "Sr -16.592 15.974 19.704", "O -12.463 11.984 17.605", "O -12.333 13.598 19.935", "O -13.822 15.998 19.860", "Ti -13.892 8.055 18.638", "Ti -11.057 12.679 18.781", "Sr -19.373 11.156 19.754", "O -17.750 8.628 19.498", "O -18.339 10.034 21.721", "O -16.517 11.119 19.790", "Sr -19.502 17.403 22.102", "O -15.149 13.509 19.869", "O -13.847 14.965 22.367", "O -16.446 17.537 21.842", "Ti -16.896 9.441 20.896", "Ti -13.791 14.399 20.749"]}}, "notes_on_the_results": {"doubts": ["In r²SCAN this structure is unstable, or nearly so, even with no load: its lowest phonon is 2.88i THz at Γ, and its stiffness's least eigenvalue 123 GPa. So the values are those of a crystal that may distort only as far as its cell and symmetry allow.", "The narrow slab's relaxation reaches its held middle, whose bonds changed by up to 7.5% and whose forces reach 0.6 eV/Å. So a thicker slab may give a lower work.", "The wider slab's relaxation reaches its held middle, whose bonds changed by up to 3.5% and whose forces reach 0.5 eV/Å. So a thicker slab may give a lower work."]}, "run_times": ["r²SCAN relaxation of the crystal, in VASP (5 atoms): 111 s on 16 vCPUs (AMD EPYC).", "a search of cuts and their faces on the learned potential PET-MAD (35 atoms): 275 s on 16 vCPUs (Intel Xeon).", "r²SCAN relaxation of a slab, in VASP, 9 runs (35 to 70 atoms): 1,498 to 6,013 s each on 32 vCPUs (AMD EPYC, Intel Xeon).", "r²SCAN relaxation of a slab, from a shake, in VASP, 2 runs (35 to 70 atoms): 1,726 to 6,099 s each on 32 vCPUs (AMD EPYC, Intel Xeon).", "r²SCAN single point of the closed cell, in VASP, 2 runs (35 atoms): 143 to 230 s each on 32 vCPUs (AMD EPYC).", "r²SCAN single point of a slab, in VASP, 8 runs (35 to 70 atoms): 358 to 2,316 s each on 32 vCPUs (AMD EPYC, Intel Xeon).", "r²SCAN single point of a partly opened cut, in VASP, 10 runs (35 atoms): 193 to 456 s each on 32 vCPUs (AMD EPYC, Intel Xeon).", "PBEsol relaxation of the crystal, in VASP (5 atoms): 20 s on 16 vCPUs (AMD EPYC).", "PBEsol single point of the closed cell, in VASP (35 atoms): 145 s on 32 vCPUs (AMD EPYC).", "PBEsol single point of a slab, in VASP, 4 runs (35 to 70 atoms): 2,278 to 10,141 s each on 32 vCPUs (AMD EPYC, Intel Xeon).", "PBEsol single point of a partly opened cut, in VASP (35 atoms): 341 s on 32 vCPUs (AMD EPYC).", "r²SCAN+rVV10 single point of the closed cell, in VASP (35 atoms): 159 s on 32 vCPUs (AMD EPYC).", "r²SCAN+rVV10 single point of a slab, in VASP, 4 runs (35 to 70 atoms): 541 to 4,359 s each on 32 vCPUs (AMD EPYC, Intel Xeon).", "r²SCAN+rVV10 single point of a partly opened cut, in VASP (35 atoms): 655 s on 32 vCPUs (Intel Xeon).", "HSE06 single point of the closed cell, in VASP (35 atoms): 7,467 s on 32 vCPUs (AMD EPYC).", "HSE06 single point of a slab, in VASP, 3 runs (35 to 70 atoms): 6,638 to 23,757 s each on 32 vCPUs (AMD EPYC, Intel Xeon).", "a search of faces in a wider cell on the learned potential PET-MAD, 4 runs (70 atoms): 3,135 to 8,160 s each on 16 vCPUs (AMD EPYC).", "r²SCAN phonons and stiffness of the unstrained crystal, in VASP (20 atoms): 211 s on 32 vCPUs (AMD EPYC)."]}